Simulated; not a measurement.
{"material": "P6₃/mmc BN(0001) on P-3m1 BaMg₂Bi₂(0001)", "family": "junctions of semiconductors and insulators", "design": {"substrate": "BaMg2Bi2", "film": "BN", "fit": 1}, "method": "One abrupt interface between two stoichiometric slabs in vacuum, at 0 K, with the film strained to the substrate. Indices are on the axes of each space group's standard setting. Each crystal was relaxed beforehand in r²SCAN+rVV10 in VASP. The learned potential PET-MAD ranked its faces and endings, and with D3 chose the arrangement, and but for magnetic metals and some other magnets set the film's thinning and inner displacements and each slab's far face, which DFT holds as they are. r²SCAN+rVV10 in our DFT code (PAW, 480 eV, dipole correction) relaxed up to 6 Å on each side of the interface, and the same atoms of each slab alone, for up to three pairs of endings. The values are those of the pair with the highest work of separation less the cost of its two cuts, which is the potential's less what the bare slabs gain in DFT. Band edges are those of the unstrained bulk crystals in HSE06, plus any spin–orbit shift, lined up by the atoms' potentials in each slab's middle, and followed to the interface along any field there. The spin–orbit shifts of BaMg₂Bi₂ are HSE06's own, on that build. They're how far the whole zone's edges move, against the mean potential, when the coupling is turned on.", "check_against_measurements": {"summary": "The valence offsets were compared with published measurements on 103 pairs, whatever face was measured, and the conduction offsets on 40, many of them derived from measured gaps. They were 0.91 and 0.93 eV off (root mean square). Half of the valence offsets were within 0.38 eV, but 19 missed by over 1 eV, and the worst by 3.9 eV. Sorted afterwards, those with a face that is said to be made neutral by a partly filled plane, or with a warning of a field, did no better than predicting no change, and those with a gap of over 6 eV were about 1.2 eV off. The work and the dipole are unchecked. About a fifth of the library was added after this comparison: most of its magnets, ordered alloys and semimetals, every crystal of over 24 atoms, and those with Pr, Nd or a noble gas.", "properties": {"valence offset": {"bar": "missed, with a mean error in a change of 0.92 eV, against a bar of 0.35 and 1.76 for predicting no change", "least_change_taken_as_resolved": "0.95 eV"}, "conduction offset": {"bar": "missed, with a mean error in a change of 0.70 eV, against a bar of 0.35 and 1.42 for predicting no change", "least_change_taken_as_resolved": "0.95 eV"}}}, "warnings": ["Nothing tests how far the two crystals would react in time, or whether this interface could be grown. Other faces, endings or oxygen contents can give very different values."], "caution": "Some of these results are doubtful; see the notes after them.", "substrate": {"formula": "BaMg2Bi2", "space_group": "P-3m1", "lattice_lengths_A": [4.86, 4.86, 8.248], "face": "(0001)", "cells_in_the_ending": 1, "outer_planes_before_relaxing": "Mg, Bi at 0.9 Å", "on_the_relaxed_bare_face": "each element's outermost atom lies at a depth of 0.0 Å for Mg, 0.6 Å for Bi and 2.9 Å for Ba", "hse06_gap_eV": 0.49, "r2scan_rvv10_gap_without_spin_orbit_coupling_eV": 1.05, "spin_orbit_coupling_included": true, "bare_ionisation_energy_eV": 3.5, "bare_electron_affinity_eV": 3.02}, "film": {"formula": "BN", "space_group": "P6_3/mmc", "lattice_lengths_A": [2.502, 2.502, 6.471], "face": "(0001)", "cells_in_the_ending": 1, "outer_planes_before_relaxing": "BN, BN at 3.2 Å", "on_the_relaxed_bare_face": "each element's outermost atom lies at a depth of 0.0 Å for N and 0.0 Å for B", "note": "The lattice lengths are the unstrained crystal's, and the bare levels the strained film's.", "hse06_gap_eV": 5.5, "r2scan_rvv10_gap_without_spin_orbit_coupling_eV": 4.72, "spin_orbit_coupling_included": false, "bare_ionisation_energy_eV": 6.23, "bare_electron_affinity_eV": 0.73}, "fit": "4 cells of BN(0001) on 1 of BaMg₂Bi₂(0001), with [2-1-10] along [11-20], in 20.5 Å² and 63 atoms; the film is strained by −2.9% and −2.9% in the plane and −1.7% along its normal", "values": {"valence_offset_eV": -3.69, "conduction_offset_eV": 1.32, "work_of_separation_J_per_m2": 0.33, "shortest_distance_across_A": 2.89, "interface_dipole_eV": -0.96, "alignment": "straddling (type I), with the lower conduction edge in BaMg₂Bi₂ and the higher valence edge in BaMg₂Bi₂"}, "standard_errors": {}, "definitions": {"valence_offset_eV": "The film's valence edge less the substrate's.", "conduction_offset_eV": "The film's conduction edge less the substrate's.", "work_of_separation_J_per_m2": "The energy to part the interface into two relaxed slabs, with the film still strained.", "shortest_distance_across_A": "The shortest distance between an atom of the substrate and one of the film.", "interface_dipole_eV": "How far joining raises the film's levels against the substrate's, from where a common vacuum level puts them."}, "search": ["the learned potential PET-MAD, with D3's dispersion, relaxed 32 placings, and has a work of separation of 0.32 J/m² for this one", "BaMg₂Bi₂ ends, before relaxing and in one cell of its face, in Mg, Bi at 0.9 Å", "BN ends, before relaxing and in one cell of its face, in BN, BN at 3.2 Å"], "other_endings": [], "bonding": "shortest distance across 2.89 Å (N–Mg, the film's atom first); contacts within 1.17 times their covalent radii and 0.7 Å of both atoms' shortest: none", "structure": {"cell_A": [[4.86, 0.0, 0.0], [-2.43, 4.209, 0.0], [0.0, 0.0, 56.0]], "symbols": "Mg Bi Ba Bi Mg Mg Bi Ba Bi Mg Mg Bi Ba Bi Mg B N B N B N B N B N B N B N B N B N B N B N B N B N B N B N B N B N B N B N B N B N B N B N B N", "substrate_atoms": 15, "positions_from_the_learned_potential_A": [[2.43, 1.41, 7.2], [-0.0, 2.81, 7.75], [0.0, 0.0, 10.05], [2.43, 1.4, 12.26], [0.0, 2.81, 13.19], [2.43, 1.4, 15.2], [0.0, 2.81, 16.13], [0.0, 0.0, 18.32], [2.43, 1.4, 20.5], [0.0, 2.81, 21.44], [2.43, 1.4, 23.45], [0.0, 2.81, 24.38], [2.43, 4.21, 26.61], [2.43, 1.4, 28.81], [-0.0, 2.8, 29.42], [3.66, 0.76, 48.8], [2.44, 0.06, 48.8], [2.42, 0.04, 45.52], [3.64, 0.74, 45.52], [3.64, 0.75, 42.26], [2.43, 0.05, 42.26], [2.43, 0.05, 39.08], [3.64, 0.75, 39.08], [3.65, 0.7, 35.83], [0.0, 4.21, 35.83], [2.42, 0.01, 32.51], [3.64, 0.71, 32.59], [1.23, 0.76, 48.8], [0.01, 0.06, 48.8], [-0.01, 0.04, 45.52], [1.2, 0.74, 45.52], [1.21, 0.75, 42.26], [-0.0, 0.05, 42.26], [-0.0, 0.05, 39.08], [1.21, 0.75, 39.08], [1.22, 0.7, 35.83], [-2.43, 4.21, 35.82], [4.85, 0.0, 32.58], [1.21, 0.7, 32.58], [2.44, 2.86, 48.8], [1.23, 2.16, 48.8], [1.2, 2.15, 45.52], [2.42, 2.85, 45.52], [2.43, 2.86, 42.26], [1.21, 2.16, 42.26], [1.21, 2.16, 39.08], [2.43, 2.86, 39.08], [2.43, 2.81, 35.83], [1.22, 2.1, 35.83], [1.21, 2.11, 32.51], [2.42, 2.81, 32.59], [0.01, 2.86, 48.8], [-1.2, 2.16, 48.8], [-1.23, 2.15, 45.52], [-0.01, 2.85, 45.52], [-0.0, 2.86, 42.26], [-1.22, 2.16, 42.26], [-1.22, 2.16, 39.08], [-0.0, 2.86, 39.08], [0.0, 2.81, 35.83], [-1.21, 2.1, 35.83], [3.63, 2.11, 32.51], [-0.01, 2.81, 32.33]], "relaxed_positions_A": [[2.43, 1.41, 7.2], [-0.0, 2.81, 7.75], [0.0, 0.0, 10.05], [2.43, 1.4, 12.26], [0.0, 2.81, 13.19], [2.43, 1.4, 15.2], [0.0, 2.81, 16.13], [0.0, 0.0, 18.32], [2.43, 1.4, 20.5], [0.0, 2.81, 21.44], [2.43, 1.4, 23.45], [0.0, 2.81, 24.38], [2.43, 4.21, 26.56], [2.43, 1.4, 28.83], [-0.0, 2.81, 29.49], [3.66, 0.72, 48.81], [2.44, 0.02, 48.81], [2.42, 0.01, 45.53], [3.64, 0.71, 45.53], [3.65, 0.71, 42.27], [2.43, 0.01, 42.27], [2.43, 0.01, 39.09], [3.65, 0.71, 39.09], [3.65, 0.71, 35.83], [-0.0, 4.21, 35.83], [2.42, 0.01, 32.53], [3.64, 0.71, 32.6], [1.23, 0.72, 48.81], [0.01, 0.02, 48.81], [-0.01, 0.01, 45.53], [1.21, 0.71, 45.53], [1.22, 0.71, 42.27], [0.0, 0.01, 42.27], [0.0, 0.01, 39.09], [1.22, 0.71, 39.09], [1.21, 0.71, 35.83], [-2.43, 4.22, 35.83], [4.85, 0.0, 32.58], [1.21, 0.71, 32.6], [2.44, 2.83, 48.81], [1.23, 2.12, 48.81], [1.21, 2.11, 45.53], [2.42, 2.81, 45.53], [2.43, 2.82, 42.27], [1.22, 2.12, 42.27], [1.22, 2.12, 39.09], [2.43, 2.82, 39.09], [2.43, 2.81, 35.83], [1.21, 2.11, 35.83], [1.21, 2.11, 32.53], [2.42, 2.81, 32.6], [0.01, 2.83, 48.81], [-1.2, 2.12, 48.81], [-1.22, 2.11, 45.53], [-0.01, 2.81, 45.53], [0.0, 2.82, 42.27], [-1.21, 2.12, 42.27], [-1.21, 2.12, 39.09], [0.0, 2.82, 39.09], [-0.0, 2.81, 35.83], [-1.22, 2.11, 35.83], [3.63, 2.11, 32.53], [-0.01, 2.81, 32.38]], "largest_force_eV_per_A": 0.025}, "notes_on_the_results": {"warnings": ["In the slab of BN, the elements' potentials have shifted from the bulk's by amounts that differ by 0.28 eV, and their mean places its edges.", "The comparison with measurements had no search of the whole zone, and took every spin–orbit shift from r²SCAN, so it doesn't test how the edges of BaMg₂Bi₂ are found here."]}, "run_times": ["structure search with the learned potential PET-MAD and D3 (63 atoms): 201 s on 16 vCPUs (AMD EPYC).", "r²SCAN+rVV10 potentials and edges of a bulk crystal in our DFT code, 2 runs (4 to 5 atoms): 3 to 4 s each on 16 vCPUs (AMD EPYC).", "HSE06 band edges of a bulk crystal in our DFT code, 2 runs (4 to 5 atoms): 4 to 9 s each on 16 vCPUs (AMD EPYC).", "r²SCAN+rVV10 relaxation of a slab in our DFT code, 3 runs (15 to 63 atoms): 18 to 153 s each on 16 vCPUs (AMD EPYC, Intel Xeon).", "r²SCAN+rVV10 single point of a slab in our DFT code, 3 runs (15 to 63 atoms): 13 to 69 s each on 16 vCPUs (AMD EPYC).", "HSE06 band edges of BaMg₂Bi₂, at listed points and over the zone, in our DFT code (5 atoms): 14 s on 16 vCPUs (Intel Xeon).", "HSE06 band edges of BaMg₂Bi₂ over the zone, without and with spin–orbit coupling, each started from r²SCAN, in our DFT code (5 atoms): 392 s on 16 vCPUs (Intel Xeon).", "HSE06 band edges of BN, at listed points and over the zone, in our DFT code (4 atoms): 6 s on 16 vCPUs (AMD EPYC)."]}